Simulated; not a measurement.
{"material": "P2₁/c ZnAs₂(100) on P-3m1 Sm₂O₂Se(01-11)", "family": "junctions of semiconductors and insulators", "design": {"substrate": "Sm2O2Se", "film": "ZnAs2", "fit": 1}, "method": "One abrupt interface between two stoichiometric slabs in vacuum, at 0 K, with the film strained to the substrate. Indices are on the axes of each space group's standard setting. Each crystal was relaxed beforehand in r²SCAN+rVV10 in VASP. The learned potential PET-MAD ranked its faces and endings, and with D3 chose the arrangement, and but for magnetic metals and some other magnets set the film's thinning and inner displacements and each slab's far face, which DFT holds as they are. r²SCAN+rVV10 in our DFT code (PAW, 480 eV, dipole correction) relaxed up to 6 Å on each side of the interface, and the same atoms of each slab alone, for up to three pairs of endings. The values are those of the pair with the highest work of separation less the cost of its two cuts, which is the potential's less what the bare slabs gain in DFT. Band edges are those of the unstrained bulk crystals in HSE06, plus any spin–orbit shift from r²SCAN in VASP, lined up by the atoms' potentials in each slab's middle, and followed to the interface along any field there.", "check_against_measurements": {"summary": "The valence offsets were compared with published measurements on 103 pairs, whatever face was measured, and the conduction offsets on 40, many of them derived from measured gaps. They were 0.91 and 0.93 eV off (root mean square). Half of the valence offsets were within 0.38 eV, but 19 missed by over 1 eV, and the worst by 3.9 eV. Sorted afterwards, those with a face that is said to be made neutral by a partly filled plane, or with a warning of a field, did no better than predicting no change, and those with a gap of over 6 eV were about 1.2 eV off. The work and the dipole are unchecked. About a fifth of the library was added after this comparison: most of its magnets, ordered alloys and semimetals, every crystal of over 24 atoms, and those with Pr, Nd or a noble gas.", "properties": {"valence offset": {"bar": "missed, with a mean error in a change of 0.92 eV, against a bar of 0.35 and 1.76 for predicting no change", "least_change_taken_as_resolved": "0.95 eV"}, "conduction offset": {"bar": "missed, with a mean error in a change of 0.70 eV, against a bar of 0.35 and 1.42 for predicting no change", "least_change_taken_as_resolved": "0.95 eV"}}}, "known_limit": "Where our DFT code holds a lanthanide's 4f shell in the core, it uses pslibrary's PAW files with an added f projector. That projector was set by agreement with VASP, so a repeat in VASP isn't wholly independent.", "warnings": ["The 4f electrons of Sm are held in the core, as for a trivalent atom, by pslibrary's PAW files with an added f projector that was set by agreement with VASP.", "Nothing tests how far the two crystals would react in time, or whether this interface could be grown. Other faces, endings or oxygen contents can give very different values."], "substrate": {"formula": "Sm2O2Se", "space_group": "P-3m1", "lattice_lengths_A": [3.927, 3.927, 6.93], "face": "(01-11)", "cells_in_the_ending": 1, "outer_planes_before_relaxing": "O, Sm₂Se at 0.9 Å, O at 1.8 Å", "on_the_relaxed_bare_face": "each element's outermost atom lies at a depth of 0.0 Å for O, 0.5 Å for Se and 0.6 Å for Sm", "hse06_gap_eV": 2.97, "r2scan_rvv10_gap_without_spin_orbit_coupling_eV": 2.46, "spin_orbit_coupling_included": true, "bare_ionisation_energy_eV": 5.16, "bare_electron_affinity_eV": 2.19}, "film": {"formula": "ZnAs2", "space_group": "P2_1/c", "lattice_lengths_A": [9.262, 7.651, 7.978], "face": "(100)", "cells_in_the_ending": 1, "outer_planes_before_relaxing": "Zn₂As₂, As₄ at 1.3 Å, Zn₂As₂ at 2.8 Å", "on_the_relaxed_bare_face": "each element's outermost atom lies at a depth of 0.0 Å for As and 0.5 Å for Zn", "note": "The lattice lengths are the unstrained crystal's, and the bare levels the strained film's.", "hse06_gap_eV": 0.88, "r2scan_rvv10_gap_without_spin_orbit_coupling_eV": 0.49, "spin_orbit_coupling_included": true, "bare_ionisation_energy_eV": 4.6, "bare_electron_affinity_eV": 3.72}, "fit": "2 cells of ZnAs₂(100) on 4 of Sm₂O₂Se(01-11), with [001] along [2-1-10], in 121.3 Å² and 264 atoms; the film is strained by +0.9% and −1.6% in the plane and +0.4% along its normal", "values": {"valence_offset_eV": 1.29, "conduction_offset_eV": -0.81, "work_of_separation_J_per_m2": 0.53, "shortest_distance_across_A": 2.05, "interface_dipole_eV": 0.73, "alignment": "straddling (type I), with the lower conduction edge in ZnAs₂ and the higher valence edge in ZnAs₂"}, "standard_errors": {}, "definitions": {"valence_offset_eV": "The film's valence edge less the substrate's.", "conduction_offset_eV": "The film's conduction edge less the substrate's.", "work_of_separation_J_per_m2": "The energy to part the interface into two relaxed slabs, with the film still strained.", "shortest_distance_across_A": "The shortest distance between an atom of the substrate and one of the film.", "interface_dipole_eV": "How far joining raises the film's levels against the substrate's, from where a common vacuum level puts them."}, "search": ["the learned potential PET-MAD, with D3's dispersion, relaxed 32 placings, and has a work of separation of 0.55 J/m² for this one", "Sm₂O₂Se ends, before relaxing and in one cell of its face, in O, Sm₂Se at 0.9 Å, O at 1.8 Å", "ZnAs₂ ends, before relaxing and in one cell of its face, in Zn₂As₂, As₄ at 1.3 Å, Zn₂As₂ at 2.8 Å", "the potential has no spin, and was given Y in place of Sm"], "other_endings": [], "bonding": "shortest distance across 2.05 Å (Zn–O, the film's atom first); contacts within 1.17 times their covalent radii and 0.7 Å of both atoms' shortest: Zn–O 1.6 per nm² at 2.05 Å, Zn–Se 1.6 per nm² at 2.67–2.68 Å, As–Sm 3.3 per nm² at 3.07–3.21 Å", "structure": {"cell_A": [[-7.854, 0.0, 0.0], [0.0, -15.439, 0.0], [0.0, 0.0, 57.6]], "symbols": "O Sm Se Sm O O Sm Se Sm O O Sm Se Sm O O Sm Se Sm O O Sm Se Sm O O Sm Se Sm O O Sm Se Sm O O Sm Se Sm O O Sm Se Sm O O Sm Se Sm O O Sm Se Sm O O Sm Se Sm O O Sm Se Sm O O Sm Se Sm O O Sm Se Sm O O Sm Se Sm O O Sm Se Sm O O Sm Se Sm O O Sm Se Sm O O Sm Se Sm O O Sm Se Sm O O Sm Se Sm O O Sm Se Sm O O Sm Se Sm O Zn Zn As As As As As As Zn Zn As As As As Zn Zn As As As As As As Zn Zn Zn Zn As As As As As As Zn Zn As As As As Zn Zn As As As As As As Zn Zn Zn Zn As As As As As As Zn Zn As As As As Zn Zn As As As As As As Zn Zn Zn Zn As As As As As As Zn Zn As As As As Zn Zn As As As As As As Zn Zn Zn Zn As As As As As As Zn Zn As As As As Zn Zn As As As As As As Zn Zn Zn Zn As As As As As As Zn Zn As As As As Zn Zn As As As As As As Zn Zn", "substrate_atoms": 120, "positions_from_the_learned_potential_A": [[-1.96, -4.63, 7.09], [-3.93, -5.59, 7.61], [-3.93, -0.32, 7.5], [-1.96, -2.61, 7.96], [-3.93, -3.55, 8.66], [-3.93, -6.15, 9.78], [-1.96, -7.16, 10.45], [-1.96, -1.75, 10.66], [-3.93, -4.1, 10.8], [-1.96, -5.08, 11.48], [-1.96, -7.62, 12.67], [-1.96, -0.93, 13.43], [-3.93, -3.23, 13.56], [-1.96, -5.52, 13.7], [-3.93, -6.55, 14.46], [-1.96, -1.39, 15.72], [-3.93, -2.42, 16.48], [-1.96, -4.72, 16.62], [-3.93, -7.02, 16.75], [-3.93, -0.33, 17.51], [-3.93, -2.88, 18.71], [-1.99, -3.84, 19.41], [-3.89, -6.23, 19.58], [-3.91, -0.78, 19.7], [-1.94, -1.77, 20.38], [-2.09, -4.34, 21.61], [-3.96, -5.37, 22.36], [-5.94, -7.72, 22.48], [-2.01, -2.29, 22.62], [-4.03, -3.32, 23.37], [-0.0, -12.35, 7.09], [-1.97, -13.31, 7.61], [-1.96, -8.04, 7.5], [-0.0, -10.33, 7.96], [-1.96, -11.27, 8.66], [-1.96, -13.87, 9.78], [-0.0, -14.88, 10.45], [-0.0, -9.47, 10.66], [-1.96, -11.82, 10.8], [-7.85, -12.8, 11.48], [-0.0, -15.34, 12.67], [-7.85, -8.65, 13.43], [-1.96, -10.94, 13.56], [-0.0, -13.24, 13.7], [-1.96, -14.27, 14.46], [-0.0, -9.11, 15.72], [-1.96, -10.14, 16.48], [0.0, -12.44, 16.62], [-1.96, -14.74, 16.75], [-1.96, -8.05, 17.51], [-1.97, -10.6, 18.7], [-7.83, -11.56, 19.41], [-1.93, -13.89, 19.56], [-1.96, -8.55, 19.67], [-0.02, -9.49, 20.38], [-7.73, -12.06, 21.6], [-1.95, -12.9, 22.19], [-3.87, -15.44, 22.49], [-7.8, -10.01, 22.62], [-2.0, -10.76, 22.61], [-5.89, -4.63, 7.09], [-0.0, -5.59, 7.61], [-7.85, -0.32, 7.5], [-5.89, -2.61, 7.96], [-0.0, -3.55, 8.66], [-7.85, -6.15, 9.78], [-5.89, -7.16, 10.45], [-5.89, -1.75, 10.66], [-7.85, -4.1, 10.8], [-5.89, -5.08, 11.48], [-5.89, -7.62, 12.67], [-5.89, -0.93, 13.43], [-0.0, -3.23, 13.56], [-5.89, -5.52, 13.7], [-7.85, -6.55, 14.46], [-5.89, -1.39, 15.72], [-7.85, -2.42, 16.48], [-5.89, -4.72, 16.62], [-0.0, -7.02, 16.75], [-7.85, -0.33, 17.51], [-7.84, -2.88, 18.7], [-5.87, -3.86, 19.39], [-0.04, -6.16, 19.56], [-0.0, -0.84, 19.67], [-5.89, -1.77, 20.38], [-5.79, -4.38, 21.56], [-0.01, -5.18, 22.19], [-1.8, -7.4, 23.1], [-5.84, -2.26, 22.52], [-7.81, -3.04, 22.62], [-3.93, -12.35, 7.09], [-5.89, -13.31, 7.61], [-5.89, -8.04, 7.5], [-3.93, -10.33, 7.96], [-5.89, -11.27, 8.66], [-5.89, -13.87, 9.78], [-3.93, -14.88, 10.45], [-3.93, -9.47, 10.66], [-5.89, -11.82, 10.8], [-3.93, -12.8, 11.48], [-3.93, -15.34, 12.67], [-3.93, -8.65, 13.43], [-5.89, -10.94, 13.56], [-3.93, -13.24, 13.7], [-5.89, -14.27, 14.46], [-3.93, -9.11, 15.72], [-5.89, -10.14, 16.48], [-3.93, -12.44, 16.62], [-5.89, -14.74, 16.75], [-5.89, -8.05, 17.51], [-5.89, -10.6, 18.71], [-3.95, -11.58, 19.39], [-5.92, -13.95, 19.58], [-5.9, -8.5, 19.7], [-3.92, -9.49, 20.37], [-4.02, -12.1, 21.56], [-5.86, -13.09, 22.35], [-0.16, -15.12, 23.11], [-3.98, -9.98, 22.52], [-5.78, -11.04, 23.37], [-2.93, -9.57, 49.96], [-6.86, -7.91, 49.97], [-6.84, -10.27, 50.51], [-2.91, -7.22, 50.51], [-0.93, -10.64, 49.07], [-4.86, -6.84, 49.08], [-4.93, -10.6, 49.02], [-1.0, -6.88, 49.02], [-4.9, -12.6, 47.63], [-0.96, -12.6, 47.62], [-0.99, -8.78, 47.46], [-4.91, -8.69, 47.46], [-2.93, -12.56, 46.27], [-6.86, -12.63, 46.25], [-6.87, -8.72, 46.09], [-2.95, -8.75, 46.08], [-6.91, -10.74, 44.7], [-2.95, -14.43, 44.71], [-2.93, -10.73, 44.67], [-6.81, -14.48, 44.66], [-4.92, -11.25, 43.36], [-0.97, -13.94, 43.36], [-0.98, -11.45, 43.32], [-4.87, -13.74, 43.32], [-4.89, -9.88, 41.34], [-1.0, -7.59, 41.34], [-0.95, -10.08, 41.29], [-4.9, -7.39, 41.29], [-2.95, -10.6, 39.99], [-6.91, -6.85, 40.0], [-6.81, -10.59, 39.95], [-2.93, -6.9, 39.95], [-6.86, -12.6, 38.53], [-2.93, -12.59, 38.54], [-2.95, -8.77, 38.41], [-6.87, -8.69, 38.42], [-4.9, -12.56, 37.17], [-0.97, -12.63, 37.16], [-0.98, -8.72, 37.04], [-4.91, -8.74, 37.04], [-1.03, -10.74, 35.62], [-4.91, -14.43, 35.63], [-4.89, -10.73, 35.59], [-0.93, -14.48, 35.58], [-6.89, -11.25, 34.28], [-2.94, -13.94, 34.28], [-2.95, -11.45, 34.24], [-6.84, -13.74, 34.24], [-6.86, -9.88, 32.26], [-2.97, -7.59, 32.26], [-2.92, -10.08, 32.21], [-6.87, -7.39, 32.21], [-4.91, -10.6, 30.91], [-1.03, -6.85, 30.92], [-0.92, -10.59, 30.87], [-4.89, -6.9, 30.87], [-1.08, -12.59, 29.49], [-4.83, -12.58, 29.51], [-4.9, -8.78, 29.3], [-0.98, -8.7, 29.33], [-6.88, -12.56, 28.32], [-2.96, -12.6, 27.98], [-2.93, -8.81, 27.92], [-6.88, -8.67, 27.93], [-3.0, -10.73, 26.36], [-6.91, -14.4, 26.77], [-6.89, -10.77, 26.72], [-2.95, -14.45, 26.4], [-0.85, -11.22, 25.22], [-5.08, -14.08, 25.25], [-5.16, -11.6, 25.23], [-0.83, -13.8, 25.21], [-2.93, -1.85, 49.96], [-6.86, -0.2, 49.97], [-6.84, -2.55, 50.51], [-2.91, -14.94, 50.51], [-0.93, -2.92, 49.07], [-4.86, -14.56, 49.08], [-4.93, -2.88, 49.02], [-1.0, -14.6, 49.02], [-4.9, -4.88, 47.63], [-0.96, -4.88, 47.62], [-0.99, -1.06, 47.46], [-4.91, -0.97, 47.46], [-2.93, -4.84, 46.27], [-6.86, -4.91, 46.25], [-6.87, -1.0, 46.09], [-2.95, -1.03, 46.08], [-6.91, -3.02, 44.7], [-2.95, -6.71, 44.71], [-2.93, -3.01, 44.67], [-6.81, -6.76, 44.66], [-4.92, -3.53, 43.36], [-0.97, -6.22, 43.36], [-0.98, -3.73, 43.32], [-4.87, -6.03, 43.32], [-4.89, -2.16, 41.34], [-1.0, -15.31, 41.34], [-0.95, -2.36, 41.29], [-4.9, -15.11, 41.29], [-2.95, -2.88, 39.99], [-6.91, -14.56, 40.0], [-6.81, -2.87, 39.95], [-2.93, -14.62, 39.95], [-6.86, -4.88, 38.53], [-2.93, -4.87, 38.54], [-2.95, -1.05, 38.41], [-6.87, -0.97, 38.42], [-4.9, -4.84, 37.17], [-0.97, -4.91, 37.16], [-0.98, -1.0, 37.04], [-4.91, -1.02, 37.04], [-1.03, -3.02, 35.62], [-4.91, -6.71, 35.63], [-4.89, -3.01, 35.59], [-0.93, -6.76, 35.58], [-6.89, -3.53, 34.28], [-2.94, -6.22, 34.28], [-2.95, -3.73, 34.24], [-6.84, -6.03, 34.24], [-6.86, -2.16, 32.26], [-2.97, -15.31, 32.26], [-2.92, -2.36, 32.21], [-6.87, -15.11, 32.21], [-4.91, -2.88, 30.91], [-1.03, -14.56, 30.92], [-0.92, -2.87, 30.87], [-4.89, -14.62, 30.87], [-0.86, -4.88, 29.48], [-4.97, -4.87, 29.51], [-4.92, -1.06, 29.31], [-0.99, -0.98, 29.33], [-6.83, -4.82, 27.98], [-2.92, -4.92, 28.32], [-2.95, -0.94, 27.94], [-6.89, -1.09, 27.93], [-2.93, -3.08, 26.77], [-6.86, -6.71, 26.43], [-6.82, -2.99, 26.34], [-2.9, -6.71, 26.73], [-1.13, -3.5, 25.23], [-4.74, -6.35, 25.24], [-4.64, -3.87, 25.24], [-1.11, -6.08, 25.21]], "relaxed_positions_A": [[-1.96, -4.63, 7.09], [-3.93, -5.59, 7.61], [-3.93, -0.32, 7.5], [-1.96, -2.61, 7.96], [-3.93, -3.55, 8.66], [-3.93, -6.15, 9.78], [-1.96, -7.16, 10.45], [-1.96, -1.75, 10.66], [-3.93, -4.1, 10.8], [-1.96, -5.08, 11.48], [-1.96, -7.62, 12.67], [-1.96, -0.93, 13.43], [-3.93, -3.23, 13.56], [-1.96, -5.52, 13.7], [-3.93, -6.55, 14.46], [-1.96, -1.39, 15.72], [-3.93, -2.42, 16.48], [-1.96, -4.72, 16.62], [-3.93, -7.02, 16.75], [-3.93, -0.33, 17.51], [-3.93, -2.88, 18.77], [-1.98, -3.89, 19.53], [-3.9, -6.24, 19.67], [-3.91, -0.77, 19.81], [-1.95, -1.81, 20.55], [-2.09, -4.4, 21.78], [-3.96, -5.46, 22.58], [-5.98, -7.7, 22.65], [-2.02, -2.34, 22.89], [-4.04, -3.4, 23.67], [-0.0, -12.35, 7.09], [-1.97, -13.31, 7.61], [-1.96, -8.04, 7.5], [-0.0, -10.33, 7.96], [-1.96, -11.27, 8.66], [-1.96, -13.87, 9.78], [-0.0, -14.88, 10.45], [-0.0, -9.47, 10.66], [-1.96, -11.82, 10.8], [-7.85, -12.8, 11.48], [0.0, -15.34, 12.67], [-7.85, -8.65, 13.43], [-1.96, -10.94, 13.56], [0.0, -13.24, 13.7], [-1.96, -14.27, 14.46], [0.0, -9.11, 15.72], [-1.96, -10.14, 16.48], [0.0, -12.44, 16.62], [-1.96, -14.74, 16.75], [-1.96, -8.05, 17.51], [-1.97, -10.6, 18.77], [-7.83, -11.61, 19.53], [-1.94, -13.91, 19.65], [-1.96, -8.53, 19.81], [-0.01, -9.53, 20.55], [-7.73, -12.12, 21.77], [-1.96, -13.03, 22.41], [-3.84, -15.42, 22.66], [-7.8, -10.06, 22.89], [-2.01, -10.86, 22.87], [-5.89, -4.63, 7.09], [-0.0, -5.59, 7.61], [-7.85, -0.32, 7.5], [-5.89, -2.61, 7.96], [-0.0, -3.55, 8.66], [-7.85, -6.15, 9.78], [-5.89, -7.16, 10.45], [-5.89, -1.75, 10.66], [-7.85, -4.1, 10.8], [-5.89, -5.08, 11.48], [-5.89, -7.62, 12.67], [-5.89, -0.93, 13.43], [0.0, -3.23, 13.56], [-5.89, -5.52, 13.7], [-7.85, -6.55, 14.46], [-5.89, -1.39, 15.72], [-7.85, -2.42, 16.48], [-5.89, -4.72, 16.62], [0.0, -7.02, 16.75], [-7.85, -0.33, 17.51], [-7.85, -2.88, 18.77], [-5.87, -3.9, 19.51], [-0.03, -6.19, 19.65], [-0.01, -0.81, 19.81], [-5.89, -1.78, 20.55], [-5.78, -4.4, 21.72], [-0.0, -5.31, 22.41], [-1.84, -7.55, 23.25], [-5.84, -2.26, 22.8], [-7.81, -3.15, 22.9], [-3.93, -12.35, 7.09], [-5.89, -13.31, 7.61], [-5.89, -8.04, 7.5], [-3.93, -10.33, 7.96], [-5.89, -11.27, 8.66], [-5.89, -13.87, 9.78], [-3.93, -14.88, 10.45], [-3.93, -9.47, 10.66], [-5.89, -11.82, 10.8], [-3.93, -12.8, 11.48], [-3.93, -15.34, 12.67], [-3.93, -8.65, 13.43], [-5.89, -10.94, 13.56], [-3.93, -13.24, 13.7], [-5.89, -14.27, 14.46], [-3.93, -9.11, 15.72], [-5.89, -10.14, 16.48], [-3.93, -12.44, 16.62], [-5.89, -14.74, 16.75], [-5.89, -8.05, 17.51], [-5.89, -10.6, 18.77], [-3.95, -11.62, 19.51], [-5.91, -13.96, 19.67], [-5.9, -8.49, 19.81], [-3.93, -9.5, 20.55], [-4.04, -12.12, 21.72], [-5.86, -13.18, 22.58], [-0.12, -15.27, 23.25], [-3.98, -9.97, 22.79], [-5.77, -11.12, 23.66], [-2.93, -9.81, 50.24], [-6.86, -8.16, 50.25], [-6.84, -10.52, 50.8], [-2.91, -7.46, 50.8], [-0.93, -10.88, 49.35], [-4.86, -7.09, 49.36], [-4.93, -10.84, 49.3], [-1.0, -7.12, 49.3], [-4.89, -12.85, 47.91], [-0.95, -12.84, 47.91], [-0.98, -9.02, 47.74], [-4.91, -8.93, 47.75], [-2.93, -12.81, 46.55], [-6.85, -12.88, 46.53], [-6.87, -8.96, 46.37], [-2.95, -9.0, 46.36], [-6.91, -10.98, 44.99], [-2.94, -14.68, 44.99], [-2.92, -10.98, 44.95], [-6.81, -14.73, 44.94], [-4.92, -11.5, 43.64], [-0.97, -14.18, 43.64], [-0.98, -11.7, 43.6], [-4.87, -13.99, 43.6], [-4.89, -10.13, 41.62], [-1.0, -7.84, 41.62], [-0.95, -10.33, 41.57], [-4.89, -7.64, 41.58], [-2.94, -10.85, 40.27], [-6.91, -7.09, 40.28], [-6.81, -10.84, 40.23], [-2.92, -7.14, 40.23], [-6.86, -12.85, 38.81], [-2.93, -12.84, 38.82], [-2.94, -9.01, 38.69], [-6.87, -8.94, 38.7], [-4.89, -12.81, 37.45], [-0.97, -12.88, 37.44], [-0.98, -8.97, 37.32], [-4.91, -8.99, 37.32], [-1.02, -10.98, 35.91], [-4.91, -14.68, 35.91], [-4.89, -10.98, 35.87], [-0.92, -14.73, 35.86], [-6.89, -11.5, 34.56], [-2.94, -14.18, 34.56], [-2.95, -11.7, 34.52], [-6.83, -13.99, 34.52], [-6.86, -10.13, 32.54], [-2.97, -7.84, 32.54], [-2.91, -10.33, 32.49], [-6.86, -7.64, 32.5], [-4.91, -10.85, 31.19], [-1.02, -7.09, 31.2], [-0.92, -10.84, 31.15], [-4.89, -7.14, 31.15], [-1.09, -12.83, 29.74], [-4.83, -12.83, 29.76], [-4.89, -9.02, 29.6], [-0.97, -8.94, 29.62], [-6.89, -12.82, 28.56], [-2.97, -12.85, 28.22], [-2.92, -9.07, 28.22], [-6.87, -8.9, 28.24], [-2.97, -11.0, 26.63], [-6.89, -14.66, 27.02], [-6.87, -11.02, 26.99], [-2.97, -14.71, 26.66], [-0.83, -11.46, 25.47], [-5.09, -14.37, 25.46], [-5.12, -11.81, 25.48], [-0.85, -14.03, 25.51], [-2.93, -2.09, 50.24], [-6.86, -0.44, 50.25], [-6.84, -2.8, 50.8], [-2.91, -15.18, 50.8], [-0.93, -3.16, 49.35], [-4.86, -14.81, 49.36], [-4.93, -3.12, 49.3], [-1.0, -14.84, 49.3], [-4.89, -5.13, 47.91], [-0.95, -5.12, 47.91], [-0.98, -1.31, 47.74], [-4.91, -1.21, 47.75], [-2.93, -5.09, 46.55], [-6.85, -5.16, 46.53], [-6.87, -1.24, 46.37], [-2.95, -1.28, 46.36], [-6.91, -3.26, 44.99], [-2.94, -6.96, 44.99], [-2.92, -3.26, 44.95], [-6.81, -7.01, 44.94], [-4.92, -3.78, 43.64], [-0.97, -6.47, 43.64], [-0.98, -3.98, 43.6], [-4.87, -6.27, 43.6], [-4.89, -2.41, 41.62], [-1.0, -15.56, 41.62], [-0.95, -2.61, 41.57], [-4.89, -15.36, 41.58], [-2.94, -3.13, 40.27], [-6.91, -14.81, 40.28], [-6.81, -3.12, 40.23], [-2.92, -14.86, 40.23], [-6.86, -5.13, 38.81], [-2.93, -5.12, 38.82], [-2.94, -1.29, 38.69], [-6.87, -1.22, 38.7], [-4.89, -5.09, 37.45], [-0.97, -5.16, 37.44], [-0.98, -1.25, 37.32], [-4.91, -1.27, 37.32], [-1.02, -3.26, 35.91], [-4.91, -6.96, 35.91], [-4.89, -3.26, 35.87], [-0.92, -7.01, 35.86], [-6.89, -3.78, 34.56], [-2.94, -6.47, 34.56], [-2.95, -3.98, 34.52], [-6.83, -6.27, 34.52], [-6.86, -2.41, 32.54], [-2.97, -15.56, 32.54], [-2.91, -2.61, 32.49], [-6.86, -15.36, 32.5], [-4.91, -3.13, 31.19], [-1.02, -14.81, 31.2], [-0.92, -3.12, 31.15], [-4.89, -14.86, 31.15], [-0.86, -5.12, 29.74], [-4.97, -5.12, 29.76], [-4.92, -1.3, 29.6], [-0.99, -1.22, 29.62], [-6.84, -5.07, 28.22], [-2.92, -5.17, 28.56], [-2.95, -1.18, 28.24], [-6.89, -1.35, 28.22], [-2.94, -3.33, 27.03], [-6.83, -6.96, 26.69], [-6.85, -3.24, 26.61], [-2.91, -6.97, 26.98], [-1.14, -3.73, 25.48], [-4.74, -6.64, 25.46], [-4.68, -4.09, 25.49], [-1.1, -6.3, 25.5]], "largest_force_eV_per_A": 0.072}, "run_times": ["structure search with the learned potential PET-MAD and D3 (264 atoms): 447 s on 16 vCPUs (AMD EPYC).", "r²SCAN+rVV10 potentials and edges of a bulk crystal in our DFT code, 2 runs (5 to 24 atoms): 9 to 14 s each on 16 vCPUs (AMD EPYC, Intel Xeon).", "HSE06 band edges of a bulk crystal in our DFT code (5 atoms): 87 s on 16 vCPUs (Intel Xeon).", "HSE06 band edges of a bulk crystal in our DFT code (24 atoms): 10 s on 60 vCPUs (AMD EPYC).", "r²SCAN+rVV10 relaxation of a slab in our DFT code, 4 runs (120 to 264 atoms): 390 to 3,949 s each on 16 vCPUs (Intel Xeon).", "r²SCAN+rVV10 single point of a slab in our DFT code (264 atoms): 659 s on 60 vCPUs (Intel Xeon).", "r²SCAN+rVV10 single point of a slab in our DFT code, 2 runs (120 to 144 atoms): 229 to 248 s each on 16 vCPUs (Intel Xeon)."]}